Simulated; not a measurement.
{"series": "On bare monoclinic HfO₂(-111), HL hands one L to one Hf atom, while the rest of it bonds to an O atom", "what_changes": "the ligand L", "about": "These values are gathered from the members' own records, and the series may have further members that aren't given here. A pair of members is compared in the methods that have both. The methods disagree on it if two put it in opposite orders, each by more than any stated margin, and it's otherwise too close to tell if one is within that margin. Signs are counted likewise. A percentage is null where the mean size is within the margin. Agreement between methods doesn't show that they're right.", "quantities": [{"quantity": "the adsorption energy, in eV", "methods_and_checks": ["A model of a step in thermal atomic layer etching. Materials and reagents are varied systematically, so this pair needn't be a known or workable etch. A star marks what is bound to the surface. Each gas is the one written molecule, though some would condense or form dimers, as those of Al and Ga do strongly. Plane-wave PAW DFT on slabs in the DFT code, with no zero-point terms. A learned potential proposed the structures, r²SCAN+rVV10 converged them, and any other method is a single point on those. This sort of step hasn't been checked against measurements on surfaces. RPBE has no dispersion term, so can put a state that dispersion binds, as it does a large adsorbed molecule, far too high. The methods' agreement is therefore also counted without it. A search with twice the effort and another seed led DFT to a highest saddle or a product over 0.1 eV lower in 8 of 28 repeated cases (by up to 1.19 eV), and to another sort of outcome in 3. On bare oxides alone, it found a lower one in 4 of 7."], "members": [{"member": "acac", "note": "O* + Hacac → O–H* + acac*. acac is acetylacetonate. ", "r²SCAN+rVV10": -1.78, "HSE06-D3(BJ)": -1.73, "rev-vdW-DF2": -1.45, "RPBE": -0.01, "ωB97M-V": -1.86}, {"member": "acnac", "note": "O* + Hacnac → O–H* + acnac*. acnac is 4-iminopent-2-en-2-olate. Its own record lists a doubt.", "r²SCAN+rVV10": -2.22, "HSE06-D3(BJ)": -2.2, "rev-vdW-DF2": -1.87, "RPBE": -0.37, "ωB97M-V": -2.3}, {"member": "hfac", "note": "O* + Hhfac → O–H* + hfac*. hfac is hexafluoroacetylacetonate. ", "r²SCAN+rVV10": -1.38, "HSE06-D3(BJ)": -1.17, "rev-vdW-DF2": -0.94, "RPBE": 0.66, "ωB97M-V": -1.42}, {"member": "tfac", "note": "O* + Htfac → O–H* + tfac*. tfac is trifluoroacetylacetonate. ", "r²SCAN+rVV10": -1.54, "HSE06-D3(BJ)": -1.45, "rev-vdW-DF2": -1.19, "RPBE": 0.28, "ωB97M-V": -1.62}], "agreement": {"margin": 0.03, "all methods but RPBE": {"on_each_member's_sign": {"agree": 4, "disagree": 0}, "on_each_pair's_order": {"agree": 6, "disagree": 0}}, "all methods": {"on_each_member's_sign": {"agree": 1, "disagree": 2, "too_close_to_tell": 1}, "on_each_pair's_order": {"agree": 6, "disagree": 0}}, "HSE06-D3(BJ) against r²SCAN+rVV10": {"on_each_member's_sign": {"agree": 4, "disagree": 0}, "on_each_pair's_order": {"agree": 6, "disagree": 0}, "mean_difference": 0.0925, "mean_absolute_difference_as_percent_of_the_mean_size": 5.3, "mean_absolute_difference_in_changes_between_members_as_percent_of_their_mean_size": 22.1}, "rev-vdW-DF2 against r²SCAN+rVV10": {"on_each_member's_sign": {"agree": 4, "disagree": 0}, "on_each_pair's_order": {"agree": 6, "disagree": 0}, "mean_difference": 0.368, "mean_absolute_difference_as_percent_of_the_mean_size": 21.2, "mean_absolute_difference_in_changes_between_members_as_percent_of_their_mean_size": 12.0}, "ωB97M-V against r²SCAN+rVV10": {"on_each_member's_sign": {"agree": 4, "disagree": 0}, "on_each_pair's_order": {"agree": 6, "disagree": 0}, "mean_difference": -0.07, "mean_absolute_difference_as_percent_of_the_mean_size": 4.0, "mean_absolute_difference_in_changes_between_members_as_percent_of_their_mean_size": 4.3}, "RPBE against r²SCAN+rVV10": {"on_each_member's_sign": {"agree": 1, "disagree": 2, "too_close_to_tell": 1}, "on_each_pair's_order": {"agree": 6, "disagree": 0}, "mean_difference": 1.87, "mean_absolute_difference_as_percent_of_the_mean_size": 108.1, "mean_absolute_difference_in_changes_between_members_as_percent_of_their_mean_size": 30.4}}}, {"quantity": "the reaction energy, in eV", "methods_and_checks": ["A model of a step in thermal atomic layer etching. Materials and reagents are varied systematically, so this pair needn't be a known or workable etch. A star marks what is bound to the surface. Each gas is the one written molecule, though some would condense or form dimers, as those of Al and Ga do strongly. Plane-wave PAW DFT on slabs in the DFT code, with no zero-point terms. A learned potential proposed the structures, r²SCAN+rVV10 converged them, and any other method is a single point on those. This sort of step hasn't been checked against measurements on surfaces. RPBE has no dispersion term, so can put a state that dispersion binds, as it does a large adsorbed molecule, far too high. The methods' agreement is therefore also counted without it. A search with twice the effort and another seed led DFT to a highest saddle or a product over 0.1 eV lower in 8 of 28 repeated cases (by up to 1.19 eV), and to another sort of outcome in 3. On bare oxides alone, it found a lower one in 4 of 7."], "members": [{"member": "acac", "note": "O* + Hacac → O–H* + acac*. acac is acetylacetonate. The surface after is in the lowest form that was found with the ligand on that atom, and not the path's own. The surface's own O may have changed sites or bonds in it.", "r²SCAN+rVV10": -2.87, "rev-vdW-DF2": -2.39, "RPBE": -0.9, "HSE06-D3(BJ)": -2.82, "ωB97M-V": -3.03}, {"member": "acnac", "note": "O* + Hacnac → O–H* + acnac*. acnac is 4-iminopent-2-en-2-olate. The surface after is in the lowest form that was found with the ligand on that atom, and not the path's own. The surface's own O may have changed sites or bonds in it. Its own record lists a doubt.", "r²SCAN+rVV10": -2.6, "rev-vdW-DF2": -2.13, "RPBE": -0.53, "HSE06-D3(BJ)": -2.61, "ωB97M-V": -2.74}, {"member": "hfac", "note": "O* + Hhfac → O–H* + hfac*. hfac is hexafluoroacetylacetonate. The surface after is in the lowest form that was found with the ligand on that atom, and not the path's own. The surface's own O may have changed sites or bonds in it.", "r²SCAN+rVV10": -3.23, "rev-vdW-DF2": -2.62, "RPBE": -0.86, "HSE06-D3(BJ)": -3.0, "ωB97M-V": -3.35}, {"member": "tfac", "note": "O* + Htfac → O–H* + tfac*. tfac is trifluoroacetylacetonate. The surface after is in the lowest form that was found with the ligand on that atom, and not the path's own. The surface's own O may have changed sites or bonds in it.", "r²SCAN+rVV10": -3.02, "rev-vdW-DF2": -2.48, "RPBE": -0.81, "HSE06-D3(BJ)": -2.91, "ωB97M-V": -3.19}], "agreement": {"margin": 0.03, "all methods but RPBE": {"on_each_member's_sign": {"agree": 4, "disagree": 0}, "on_each_pair's_order": {"agree": 6, "disagree": 0}}, "all methods": {"on_each_member's_sign": {"agree": 4, "disagree": 0}, "on_each_pair's_order": {"agree": 4, "disagree": 2}}, "rev-vdW-DF2 against r²SCAN+rVV10": {"on_each_member's_sign": {"agree": 4, "disagree": 0}, "on_each_pair's_order": {"agree": 6, "disagree": 0}, "mean_difference": 0.525, "mean_absolute_difference_as_percent_of_the_mean_size": 17.9, "mean_absolute_difference_in_changes_between_members_as_percent_of_their_mean_size": 23.5}, "HSE06-D3(BJ) against r²SCAN+rVV10": {"on_each_member's_sign": {"agree": 4, "disagree": 0}, "on_each_pair's_order": {"agree": 6, "disagree": 0}, "mean_difference": 0.095, "mean_absolute_difference_as_percent_of_the_mean_size": 3.4, "mean_absolute_difference_in_changes_between_members_as_percent_of_their_mean_size": 38.2}, "ωB97M-V against r²SCAN+rVV10": {"on_each_member's_sign": {"agree": 4, "disagree": 0}, "on_each_pair's_order": {"agree": 6, "disagree": 0}, "mean_difference": -0.147, "mean_absolute_difference_as_percent_of_the_mean_size": 5.0, "mean_absolute_difference_in_changes_between_members_as_percent_of_their_mean_size": 8.3}, "RPBE against r²SCAN+rVV10": {"on_each_member's_sign": {"agree": 4, "disagree": 0}, "on_each_pair's_order": {"agree": 4, "disagree": 2}, "mean_difference": 2.16, "mean_absolute_difference_as_percent_of_the_mean_size": 73.5, "mean_absolute_difference_in_changes_between_members_as_percent_of_their_mean_size": 65.7}}}]}